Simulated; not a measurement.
{"series": "Single impacts of Ar on β-Si₃N₄(0001) with 6.0 NH₂ and 6.0 NH per nm², after 4.0 exchanges per nm² of NH₂ for F, along the normal, aimed at point 1 of an evenly scattered sequence", "what_changes": "the impact's energy", "about": "These values are gathered from the members' own records, and the series may have further members that aren't given here. A pair of members is compared in the methods that have both. The methods disagree on it if two put it in opposite orders, each by more than any stated margin, and it's otherwise too close to tell if one is within that margin. Signs are counted likewise. A percentage is null where the mean size is within the margin. Agreement between methods doesn't show that they're right.", "quantities": [{"quantity": "the projectile's greatest depth beneath the host's highest atom, in Å", "methods_and_checks": ["Each value is from one trajectory of a neutral atom into a slab at rest, by Born–Oppenheimer dynamics in VASP in the functional that is named. It hasn't been checked against measurements."], "members": [{"member": "25 eV", "r²SCAN": 0.52}, {"member": "50 eV", "note": "Its own record lists a doubt.", "r²SCAN": 2.83}]}, {"quantity": "the greatest kinetic energy of any of the slab's atoms, in eV", "methods_and_checks": ["Each value is from one trajectory of a neutral atom into a slab at rest, by Born–Oppenheimer dynamics in VASP in the functional that is named. It hasn't been checked against measurements."], "members": [{"member": "25 eV", "r²SCAN": 4.27}, {"member": "50 eV", "note": "Its own record lists a doubt.", "r²SCAN": 8.92}]}, {"quantity": "the potential energy at the step with the greatest force on the projectile, in eV", "methods_and_checks": ["Single points in VASP on structures from one r²SCAN trajectory for each member, counted from the slab at rest and the projectile far away. All the methods share those structures, and what an impact leaves is partly chance, so their agreement doesn't make a jump between members a trend. No such energy has been checked against a measurement."], "members": [{"member": "25 eV", "r²SCAN": 11.42, "r²SCAN+rVV10": 11.23, "PBEsol": 10.82, "RPBE": 12.11}, {"member": "50 eV", "note": "Its own record lists a doubt.", "r²SCAN": 20.6, "r²SCAN+rVV10": 20.41, "PBEsol": 19.72, "RPBE": 21.25}], "agreement": {"margin": 0.2, "all methods": {"on_each_member's_sign": {"agree": 2, "disagree": 0}, "on_each_pair's_order": {"agree": 1, "disagree": 0}}, "r²SCAN+rVV10 against r²SCAN": {"on_each_member's_sign": {"agree": 2, "disagree": 0}, "on_each_pair's_order": {"agree": 1, "disagree": 0}, "mean_difference": -0.19, "mean_absolute_difference_as_percent_of_the_mean_size": 1.2, "mean_absolute_difference_in_changes_between_members_as_percent_of_their_mean_size": 0.0}, "PBEsol against r²SCAN": {"on_each_member's_sign": {"agree": 2, "disagree": 0}, "on_each_pair's_order": {"agree": 1, "disagree": 0}, "mean_difference": -0.74, "mean_absolute_difference_as_percent_of_the_mean_size": 4.6, "mean_absolute_difference_in_changes_between_members_as_percent_of_their_mean_size": 3.1}, "RPBE against r²SCAN": {"on_each_member's_sign": {"agree": 2, "disagree": 0}, "on_each_pair's_order": {"agree": 1, "disagree": 0}, "mean_difference": 0.67, "mean_absolute_difference_as_percent_of_the_mean_size": 4.2, "mean_absolute_difference_in_changes_between_members_as_percent_of_their_mean_size": 0.4}}}]}